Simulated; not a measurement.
{"series": "Local modes of H_i in hexagonal La₂O₃, by charge", "what_changes": "the charge", "about": "These values are gathered from the members' own records, and the series may have further members that aren't given here. A pair of members is compared in the methods that have both. The methods disagree on it if two put it in opposite orders, each by more than any stated margin, and it's otherwise too close to tell if one is within that margin. Signs are counted likewise. A percentage is null where the mean size is within the margin. Agreement between methods doesn't show that they're right.", "quantities": [{"quantity": "the harmonic wavenumber of the highest local vibrational mode of the defect's light atoms and their neighbours, in cm⁻¹", "methods_and_checks": ["Plane-wave PAW DFT in VASP, by finite displacements, in cells of 64 to 224 sites. Each method relaxes the defect itself, on one fixed lattice. A mode counts as local only outside the host's phonon bands, so a defect with none may still vibrate faster than one whose mode lies in a gap between them. Another method's value is for the mode that is highest in r²SCAN, though it may not be that method's own highest. It's r²SCAN's value times their ratio, which may be from a smaller cell or fewer k-points. A small v is a vacancy. For modes of H, r²SCAN passed a check against 43 measured lines, mostly stretches, in Si, Ge, III–V and II–VI compounds and oxides. Taking the anharmonic fundamental where one is given, it was 3.3% off on average and 12% at worst, and its changes between defects in one host were 15% off, with the right sign in all 61 that were over 3%. Ten of those stretches have only a harmonic value, which was 5% too high on average. With the same anharmonic shifts, HSE06 was about 4% off (mostly too high), PBEsol 6% (mostly too low) and RPBE 3%."], "members": [{"member": "-1", "note": "In r²SCAN it lies 79% above the host's phonon bands. The light atom with the largest share is H (94%), which is nearest to O at 2.56 Å and O at 2.56 Å.", "r²SCAN": 989.0, "HSE06": 1023.0, "PBEsol": 949.0, "RPBE": 960.0}, {"member": "+1", "note": "In r²SCAN it lies 536% above the host's phonon bands. The light atom with the largest share is H (94%), which is nearest to O at 0.97 Å and La at 2.42 Å. Its form may be metastable in r²SCAN.", "r²SCAN": 3512.0, "HSE06": 3587.0, "PBEsol": 3231.0, "RPBE": 3375.0}], "agreement": {"margin": 10.0, "all methods": {"on_each_member's_sign": {"agree": 2, "disagree": 0}, "on_each_pair's_order": {"agree": 1, "disagree": 0}}, "HSE06 against r²SCAN": {"on_each_member's_sign": {"agree": 2, "disagree": 0}, "on_each_pair's_order": {"agree": 1, "disagree": 0}, "mean_difference": 54.5, "mean_absolute_difference_as_percent_of_the_mean_size": 2.4, "mean_absolute_difference_in_changes_between_members_as_percent_of_their_mean_size": 1.6}, "PBEsol against r²SCAN": {"on_each_member's_sign": {"agree": 2, "disagree": 0}, "on_each_pair's_order": {"agree": 1, "disagree": 0}, "mean_difference": -160.0, "mean_absolute_difference_as_percent_of_the_mean_size": 7.1, "mean_absolute_difference_in_changes_between_members_as_percent_of_their_mean_size": 9.6}, "RPBE against r²SCAN": {"on_each_member's_sign": {"agree": 2, "disagree": 0}, "on_each_pair's_order": {"agree": 1, "disagree": 0}, "mean_difference": -83.0, "mean_absolute_difference_as_percent_of_the_mean_size": 3.7, "mean_absolute_difference_in_changes_between_members_as_percent_of_their_mean_size": 4.3}}}]}